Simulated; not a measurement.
{"material": "I-42d MgGeP₂(001) on P-4m2 AlGaAs₂(001) [zincblende (100)]", "family": "junctions of semiconductors and insulators", "design": {"substrate": "AlGaAs2", "film": "MgGeP2", "fit": 1}, "method": "One abrupt interface between two stoichiometric slabs in vacuum, at 0 K, with the film strained to the substrate. Indices are on the axes of each space group's standard setting. Each crystal was relaxed beforehand in r²SCAN+rVV10 in VASP. The learned potential PET-MAD ranked its faces and endings, and with D3 chose the arrangement, and but for magnetic metals and some other magnets set the film's thinning and inner displacements and each slab's far face, which DFT holds as they are. r²SCAN+rVV10 in our DFT code (PAW, 480 eV, dipole correction) relaxed up to 6 Å on each side of the interface, and the same atoms of each slab alone, for up to three pairs of endings. The values are those of the pair with the highest work of separation less the cost of its two cuts, which is the potential's less what the bare slabs gain in DFT. A further search with PET-MAD and D3 then tried AlGaAs₂(001) with endings that keep alternate atoms of a plane, as on a chessboard. Its best pair of endings was relaxed in the same way, with its next if that was within 0.5 J/m², unless the potential put them over 1.5 J/m² behind the first search's best. They're ranked against single points of the first search's leading pair on that build, whose relaxed bare film they use where they share it. In that ranking the cuts' costs are from the bare slabs' DFT energies. Any lead of under 0.4 J/m² then counts as a tie, as does one against a further pair that rests on the cost of a slab whose two faces are unlike. Band edges are those of the unstrained bulk crystals in HSE06, plus any spin–orbit shift, lined up by the atoms' potentials in each slab's middle, and followed to the interface along any field there. The spin–orbit shifts of AlGaAs₂ and MgGeP₂ are from r²SCAN in VASP.", "check_against_measurements": {"summary": "The valence offsets were compared with published measurements on 103 pairs, whatever face was measured, and the conduction offsets on 40, many of them derived from measured gaps. They were 0.91 and 0.93 eV off (root mean square). Half of the valence offsets were within 0.38 eV, but 19 missed by over 1 eV, and the worst by 3.9 eV. Sorted afterwards, those with a face that is said to be made neutral by a partly filled plane, or with a warning of a field, did no better than predicting no change, and those with a gap of over 6 eV were about 1.2 eV off. The work and the dipole are unchecked. About a fifth of the library was added after this comparison: most of its magnets, ordered alloys and semimetals, every crystal of over 24 atoms, and those with Pr, Nd or a noble gas.", "properties": {"valence offset": {"bar": "missed, with a mean error in a change of 0.92 eV, against a bar of 0.35 and 1.76 for predicting no change", "least_change_taken_as_resolved": "0.95 eV"}, "conduction offset": {"bar": "missed, with a mean error in a change of 0.70 eV, against a bar of 0.35 and 1.42 for predicting no change", "least_change_taken_as_resolved": "0.95 eV"}}}, "known_limit": "Our DFT code often warns that a k-mesh, which is shifted off Γ, lacks the crystal's symmetry. For 107 bulk crystals with that warning, the HSE06 gaps were within 0.1 eV of VASP's. Its effect on the slabs is untested.", "warnings": ["Under this face, AlGaAs₂'s ordered cell has planes with unlike shares of Ga and Al, where a random alloy's are alike. So its bare levels and the values belong to this ordering and ending, and needn't be the alloy's.", "AlGaAs₂ is a small ordered cell, which stands for a crystal whose mixed atoms are usually disordered. Its gap and band edges may differ from a random one's by a few tenths of an eV.", "Nothing tests how far the two crystals would react in time, or whether this interface could be grown. Other faces, endings or oxygen contents can give very different values."], "caution": "Some of these results are doubtful; see the notes after them.", "substrate": {"formula": "AlGaAs2", "space_group": "P-4m2", "lattice_lengths_A": [3.996, 3.996, 5.672], "face": "(001)", "cells_in_the_ending": 2, "outer_planes_before_relaxing": "As, Al₂ at 1.4 Å, As₂ at 2.8 Å", "on_the_relaxed_bare_face": "each element's outermost atom lies at a depth of 0.0 Å for As, 1.8 Å for Al and 4.5 Å for Ga", "hse06_gap_eV": 1.75, "r2scan_rvv10_gap_without_spin_orbit_coupling_eV": 1.46, "spin_orbit_coupling_included": true, "bare_ionisation_energy_eV": null, "bare_electron_affinity_eV": null}, "film": {"formula": "MgGeP2", "space_group": "I-42d", "lattice_lengths_A": [5.746, 5.746, 10.588], "face": "(001)", "cells_in_the_ending": 1, "outer_planes_before_relaxing": "P, MgGe at 1.3 Å, P₂ at 2.6 Å (the cut goes through a plane of P₂, and leaves it partly filled, with P)", "on_the_relaxed_bare_face": "each element's outermost atom lies at a depth of 0.0 Å for P, 1.1 Å for Mg and 1.5 Å for Ge", "note": "The lattice lengths are the unstrained crystal's, and the bare levels the strained film's.", "hse06_gap_eV": 2.09, "r2scan_rvv10_gap_without_spin_orbit_coupling_eV": 1.67, "spin_orbit_coupling_included": true, "bare_ionisation_energy_eV": null, "bare_electron_affinity_eV": null}, "fit": "1 cell of MgGeP₂(001) on 2 of AlGaAs₂(001), in 31.9 Å² and 60 atoms; the film is strained by −1.7% and −1.7% in the plane and +2.2% along its normal", "values": {"valence_offset_eV": -0.45, "conduction_offset_eV": -0.11, "work_of_separation_J_per_m2": null, "shortest_distance_across_A": 2.37, "interface_dipole_eV": null, "alignment": "between types I and II, as the two conduction edges are nearly level"}, "standard_errors": {"work_of_separation_J_per_m2": null, "valence_offset_eV": 0.01, "conduction_offset_eV": 0.01, "interface_dipole_eV": null}, "definitions": {"valence_offset_eV": "The film's valence edge less the substrate's.", "conduction_offset_eV": "The film's conduction edge less the substrate's.", "work_of_separation_J_per_m2": "The energy to part the interface into two relaxed slabs, with the film still strained.", "shortest_distance_across_A": "The shortest distance between an atom of the substrate and one of the film.", "interface_dipole_eV": "How far joining raises the film's levels against the substrate's, from where a common vacuum level puts them.", "standard_errors": "Rough allowances for tied endings, a field in a slab, charge in r²SCAN's bands or a semimetal's gap on the k-mesh. They aren't statistical, and leave out the method's own error."}, "search": ["AlGaAs₂(001) is made neutral by a partly filled outer plane, and ends, before relaxing and in 2 cells of its face, in As, Al₂ at 1.4 Å, As₂ at 2.8 Å", "MgGeP₂ ends, before relaxing and in one cell of its face, in P, MgGe at 1.3 Å, P₂ at 2.6 Å (the cut goes through a plane of P₂, and leaves it partly filled, with P)", "AlGaAs₂'s indices are on its ordered cell's axes, and its (001) is the (100) face of its parent zincblende"], "other_endings": null, "bonding": "shortest distance across 2.37 Å (P–Al, the film's atom first); contacts within 1.17 times their covalent radii and 0.7 Å of both atoms' shortest: P–Al 6.3 per nm² at 2.37–2.39 Å, Ge–As 3.1 per nm² at 2.42 Å, Mg–As 3.1 per nm² at 2.56 Å", "structure": {"cell_A": [[3.996, 3.996, 0.0], [-3.996, 3.996, 0.0], [0.0, 0.0, 56.0]], "symbols": "As Ga Ga As As Al Al As As Ga Ga As As Al Al As As Ga Ga As As Al Al As As Ga Ga As As Al Al As P Mg Ge P P Mg Ge P P Mg Ge P P Mg Ge P P Mg Ge P P Mg Ge P P Mg Ge P", "substrate_atoms": 32, "positions_from_the_learned_potential_A": [[2.0, 3.99, 7.01], [3.48, 4.0, 8.81], [0.51, 4.0, 8.81], [0.0, 5.99, 10.14], [-0.0, 2.0, 10.14], [-2.0, 5.97, 11.57], [-2.0, 2.02, 11.57], [2.0, 4.0, 12.98], [-2.0, 4.0, 12.98], [0.0, 0.0, 14.4], [0.0, 4.0, 14.4], [0.0, 5.99, 15.82], [0.0, 2.0, 15.82], [2.0, 2.0, 17.24], [-2.0, 2.0, 17.24], [2.0, 4.0, 18.65], [-2.0, 4.0, 18.65], [0.0, 0.0, 20.07], [0.0, 4.0, 20.07], [0.0, 5.99, 21.49], [0.0, 2.0, 21.49], [2.0, 2.0, 22.91], [-2.0, 2.0, 22.91], [2.01, 3.99, 24.32], [-2.01, 4.0, 24.31], [-3.99, 4.0, 25.77], [-0.01, 4.0, 25.7], [0.01, 5.96, 27.15], [-0.02, 2.04, 27.15], [2.0, 2.04, 28.53], [2.0, 5.96, 28.58], [-2.05, 4.03, 29.91], [0.76, 2.27, 48.99], [-0.14, 0.29, 47.76], [0.04, 3.47, 47.33], [1.89, 4.15, 46.17], [-2.01, 3.81, 46.3], [-1.98, 5.94, 44.91], [1.95, 6.01, 44.79], [0.07, 6.1, 43.46], [-0.11, 1.89, 43.51], [-0.04, 4.0, 42.13], [3.96, 4.0, 42.14], [-2.15, 4.11, 40.78], [2.08, 3.88, 40.78], [1.96, 6.0, 39.43], [1.96, 2.0, 39.43], [0.08, 2.11, 38.07], [-0.15, 5.88, 38.07], [3.96, 4.0, 36.72], [-0.04, 4.0, 36.72], [1.84, 4.13, 35.37], [-1.92, 3.87, 35.38], [1.97, 1.99, 34.07], [1.97, 6.01, 34.0], [0.05, 6.12, 32.68], [-0.11, 1.86, 32.69], [0.04, 3.99, 31.37], [3.95, 3.99, 31.3], [2.07, 3.96, 29.9]], "relaxed_positions_A": [[2.0, 3.99, 7.01], [3.48, 4.0, 8.81], [0.51, 4.0, 8.81], [0.0, 5.99, 10.14], [-0.0, 2.0, 10.14], [-2.0, 5.97, 11.57], [-2.0, 2.02, 11.57], [2.0, 4.0, 12.98], [-2.0, 4.0, 12.98], [0.0, 0.0, 14.4], [0.0, 4.0, 14.4], [0.0, 5.99, 15.82], [0.0, 2.0, 15.82], [2.0, 2.0, 17.24], [-2.0, 2.0, 17.24], [2.0, 4.0, 18.65], [-2.0, 4.0, 18.65], [0.0, 0.0, 20.07], [0.0, 4.0, 20.07], [0.0, 5.99, 21.49], [0.0, 2.0, 21.49], [2.0, 2.0, 22.91], [-2.0, 2.0, 22.91], [2.01, 3.99, 24.33], [-2.01, 4.0, 24.31], [-3.99, 4.0, 25.77], [-0.01, 4.0, 25.7], [0.01, 5.96, 27.15], [-0.01, 2.04, 27.15], [2.0, 2.04, 28.53], [2.0, 5.96, 28.59], [-2.05, 4.04, 29.92], [0.76, 2.28, 49.0], [-0.14, 0.3, 47.78], [0.04, 3.47, 47.35], [1.89, 4.15, 46.18], [-2.01, 3.81, 46.32], [-1.98, 5.95, 44.92], [1.95, 6.01, 44.81], [0.07, 6.1, 43.48], [-0.11, 1.89, 43.53], [-0.03, 4.0, 42.15], [3.96, 4.0, 42.15], [-2.15, 4.11, 40.8], [2.08, 3.88, 40.8], [1.96, 6.0, 39.44], [1.96, 2.0, 39.45], [0.08, 2.11, 38.09], [-0.15, 5.88, 38.09], [3.96, 4.0, 36.74], [-0.03, 4.0, 36.74], [1.85, 4.13, 35.38], [-1.92, 3.87, 35.39], [1.97, 1.99, 34.08], [1.96, 6.0, 34.01], [0.04, 6.12, 32.69], [-0.11, 1.86, 32.7], [0.05, 3.99, 31.39], [3.96, 3.99, 31.3], [2.07, 3.96, 29.91]], "largest_force_eV_per_A": 0.011}, "notes_on_the_results": {"warnings": ["Alone, the slab of AlGaAs₂ has states deep in its gap, as a face that isn't fully reconstructed does. Its bare levels, the dipole and the work may therefore be far from a real surface's, and so may the line-up where the crystals hardly bond.", "MgGeP₂'s bare levels, and so the dipole, are those of its partly filled plane, and may be far from a real surface's. So may the line-up, where the crystals hardly bond.", "Another arrangement ties with the reported one, so its values could have come first.", "The comparison with measurements was made on an earlier build than this pair's runs, and wasn't repeated on theirs."], "why_null": "Values of bare_ionisation_energy_eV, bare_electron_affinity_eV, work_of_separation_J_per_m2, interface_dipole_eV and other_endings that aren't known to be sound are left out."}, "run_times": ["structure search with the learned potential PET-MAD and D3 (60 atoms): 167 s on 16 vCPUs (AMD EPYC).", "r²SCAN+rVV10 potentials and edges of a bulk crystal in our DFT code, 2 runs (4 to 8 atoms): 5 to 7 s each on 16 vCPUs (AMD EPYC, Intel Xeon).", "HSE06 band edges of a bulk crystal in our DFT code, 2 runs (4 to 8 atoms): 9 to 10 s each on 16 vCPUs (AMD EPYC).", "r²SCAN+rVV10 relaxation of a slab in our DFT code, 3 runs (28 to 60 atoms): 41 to 100 s each on 16 vCPUs (AMD EPYC, Intel Xeon).", "r²SCAN+rVV10 single point of a slab in our DFT code, 3 runs (28 to 60 atoms): 13 to 73 s each on 16 vCPUs (AMD EPYC, Intel Xeon).", "structure search with the learned potential PET-MAD and D3 (60 atoms): 177 s on 16 vCPUs (AMD EPYC).", "r²SCAN+rVV10 single point of a slab in our DFT code, 7 runs (28 to 60 atoms): 19 to 99 s each on 8 vCPUs (AMD EPYC, Intel Xeon).", "potentials and band edges of a bulk crystal in our DFT code, in r²SCAN+rVV10, 2 runs (4 to 8 atoms): 5 to 9 s each on 16 vCPUs (Intel Xeon).", "r²SCAN+rVV10 relaxation of a slab in our DFT code, 2 runs (60 atoms): 44 to 47 s each on 16 vCPUs (AMD EPYC).", "r²SCAN+rVV10 relaxation of a slab in our DFT code, 2 runs (32 atoms): 44 to 66 s each on 8 vCPUs (AMD EPYC, Intel Xeon).", "energies of bare slabs, with their faces cut and relaxed, in the learned potential PET-MAD with D3, 2 runs (32 atoms): 22 to 23 s each on 4 vCPUs (Intel Xeon).", "HSE06 band edges of AlGaAs₂, at listed points and over the zone, in our DFT code (4 atoms): 11 s on 16 vCPUs (AMD EPYC).", "HSE06 band edges of MgGeP₂, at listed points and over the zone, in our DFT code (8 atoms): 14 s on 16 vCPUs (AMD EPYC)."]}